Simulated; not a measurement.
{"property": "binding of a point defect to a dislocation", "host": "Al", "host_structure": "fcc", "dislocation": "1/2⟨110⟩ edge dislocation", "burgers_vector": "1/2⟨110⟩, 2.84 Å long", "line": "⟨112⟩", "glide_plane": "{111}", "defect": "interstitial S", "series": ["Interstitials at the 1/2⟨110⟩ edge dislocation in Al, by defect", "Interstitial S at the dislocations of Al, by dislocation", "Interstitial S at the 1/2⟨110⟩ edge dislocation in fcc elements, by host"], "definition": "The defect's energy in the perfect crystal less that at its best place found at the core, each over the same cell without it, so that a positive value means attraction. The defect is defined by the atoms added and removed, and may take any shape.", "cell": "A periodic cell of 744 atoms, 9.8 Å long along the line, has two straight dislocations of opposite sign. Each lies 25 Å from the nearest other, and the cell was strained to cancel its mean normal stresses across the line, which leaves shear stresses of up to 0.4 GPa. Like dislocations repeat every 44 Å on a glide plane, which makes a split or spread core narrower than a lone one. One dislocation takes the defect.", "method": "Plane-wave PAW DFT in our DFT code, at 0 K, with no vibrations or spin–orbit coupling. Every run has a cutoff of 330 eV (the middle of its fade, and below the program's default for many elements) and Gaussian smearing of 0.25 eV. PBEsol relaxed the structures, at its own lattice. The values in r²SCAN and RPBE are single points on those, scaled to each one's own volume. Each supercell's energy follows our DFT code's search for lower electronic states, magnetic ones included. The reference is a perfect supercell of 288 atoms with the same length along the line. Forces are under 0.02 eV/Å, with the atoms over 11 Å across the line from the defect held, on a 1×1×2 k-mesh that is shifted by a quarter step. Half-shifted meshes of 2×2×7 and 3×3×7 in the two cells, run from the same moments with no new search, change PBEsol's binding by -0.03 eV, which is added to each method's value. They also decide between places within 0.08 eV.", "search": "At the core the learned potential PET-MAD made 72 relaxations, from unlike hollows and other places and from random leaps. DFT relaxed 1 structures: the lowest of those. The perfect crystal was searched likewise, with 4 in DFT.", "known_errors": "This kind of calculation narrowly missed its check against measurements. r²SCAN gave 9 of 13 bindings within a factor of 1.5 (median error 18%), while H in Al, N in Fe, O in Ta and Ag in Al were 36 to 70% too weak. Differences between like cases had 13 of 16 signs right, but a median error of 53%, where 50% was allowed. That covers only the hosts Al, Fe, Ni, Cu, Ag, Ta and W. In a test with embedded-atom potentials, this cell bound a vacancy 16% more strongly in Al and 26% more strongly in Cu than a cell over twice as wide. In 5 DFT repeats, a line at least half as long again changed the binding by 0.015 eV (3%) on average. In 11 random cases, a search twice as wide and from another seed changed none by over 0.03 eV (3%). On nine bindings in Al, Cu, Mo and W, eight of them in smaller cells, r²SCAN in VASP differed by 0.012 eV (2%) on average, and by at most 0.035 eV (9%). On 27 in Al, Nb and Ta it differed by 0.029 eV (4%) on average, and most for Fe, whose moments differed too: by 0.12 eV (14%) in Ta, and by 0.23 eV in Nb, where our DFT code found no binding. In 58 tests of r²SCAN, PBEsol and RPBE on small cells, these settings gave forces within 0.5% of those at 600 eV with the default cores.", "binding_energy_eV": {"PBEsol": 1.78, "r²SCAN": 2.22, "RPBE": 1.72}, "agreement": "All find attraction. They span 0.50 eV, or 26% of their mean size.", "second_code": {"about": "r²SCAN single points on the same structures and k-points, in VASP at 520 eV with its own PAW files and from the same starting moments, without the finer meshes' correction.", "binding_eV": {"VASP": 2.21, "our DFT code": 2.25}}, "structures_in_PBEsol": {"about": "Of the main states. Atoms are given in Å from the guest, with z along the line, and at the core y normal to {111}. The crystal's nearest neighbours are 2.84 Å apart. An interstitial's clean site is the six nearest atoms of the clean cell. A Löwdin charge depends on its basis, and suits only a comparison of the two places.", "clean_core": {"atoms_unlike_the_crystal's_by_common_neighbour_analysis_in_4.92_ang_of_line": {"hcp": 7, "other": 8}}, "at_the_core": {"ang_from_the_core's_middle": 1.5, "side": "away from the extra half-plane (stretched)", "clean_site's_Voronoi_volume_percent_over_the_crystal's": 5.6, "nearest_atoms": "5 Al at 2.34–2.54 Å", "host_atoms_that_moved_over_0.3_bonds": 0, "Lowdin_charge_e": -0.07, "moment_added_to_the_cell_muB": 0.0, "atoms": ["S 0.00 0.00 0.00", "Al -0.01 0.05 2.34", "Al 0.01 2.40 -0.16", "Al -2.15 -0.08 -1.10", "Al 2.15 -0.07 -1.11", "Al -0.04 -2.50 0.44", "Al 0.06 -0.04 -3.26", "Al 1.27 -2.46 -2.05", "Al -1.36 -2.47 -2.07", "Al 2.61 -2.39 0.47", "Al 1.67 2.27 2.30", "Al -2.70 -2.40 0.45", "Al -1.64 2.27 2.33", "Al -3.32 0.04 1.53", "Al 3.37 0.05 1.47", "Al -1.57 2.19 -2.66", "Al 1.60 2.22 -2.64", "Al -3.10 2.32 -0.19", "Al 3.12 2.33 -0.20", "Al 1.28 -2.39 2.87", "Al -1.38 -2.37 2.86"]}, "in_the_perfect_crystal": {"nearest_atoms": "4 Al at 2.23–2.24 Å", "host_atoms_that_moved_over_0.3_bonds": 0, "Lowdin_charge_e": -0.01, "moment_added_to_the_cell_muB": 0.0, "atoms": ["S 0.00 0.00 0.00", "Al -0.03 -2.23 -0.01", "Al 1.81 0.80 1.03", "Al -0.04 0.77 -2.10", "Al -1.84 0.79 1.01", "Al -0.01 0.63 3.24", "Al 2.84 -1.73 0.01", "Al 1.43 -1.73 2.46", "Al 1.40 -1.73 -2.48", "Al -1.46 -1.74 2.45", "Al 2.85 0.62 -1.64", "Al -1.44 -1.73 -2.49", "Al -2.88 -1.74 0.00", "Al -0.01 2.95 1.64", "Al -2.89 0.62 -1.65", "Al 1.43 2.95 -0.84", "Al -1.46 2.95 -0.84"]}}, "run_times": ["PBEsol relaxation of the host alone in the dipole's cell, with a search for lower electronic states, in our DFT code (744 atoms): 41 s on one H100.", "a search of a defect's sites and shapes, with the learned potential PET-MAD, 2 runs (288 to 744 atoms): 409 to 1,088 s each on 16 vCPUs (AMD EPYC).", "PBEsol relaxation of the defect in the dipole's cell, with a search for lower electronic states, in our DFT code (745 atoms): 44 s on one H100.", "PBEsol single point of the host alone in the dipole's cell, on a finer mesh, in our DFT code (744 atoms): 31 s on one H100.", "PBEsol single point of the defect in the dipole's cell, on a finer mesh, in our DFT code (745 atoms): 31 s on one H100.", "r²SCAN single point of the defect in the dipole's cell, with a search for lower electronic states, in our DFT code (745 atoms): 45 s on one H100.", "r²SCAN single point of the host alone in the dipole's cell, with a search for lower electronic states, in our DFT code (744 atoms): 47 s on one H100.", "RPBE single point of the defect in the dipole's cell, with a search for lower electronic states, in our DFT code (745 atoms): 34 s on one H100.", "RPBE single point of the host alone in the dipole's cell, with a search for lower electronic states, in our DFT code (744 atoms): 30 s on one H200.", "PBEsol relaxation of the host alone in the perfect supercell, with a search for lower electronic states, in our DFT code (288 atoms): 209 s on 8 vCPUs (AMD EPYC).", "PBEsol relaxation of the defect in the perfect supercell, with a search for lower electronic states, in our DFT code, 4 runs (289 atoms): 2,191 to 2,872 s each on 8 vCPUs (Intel Xeon).", "PBEsol single point of the host alone in the perfect supercell, on a finer mesh, in our DFT code (288 atoms): 161 s on 32 vCPUs (AMD EPYC).", "PBEsol single point of the defect in the perfect supercell, on a finer mesh, in our DFT code (289 atoms): 14 s on one H100.", "r²SCAN single point of the defect in the perfect supercell, with a search for lower electronic states, in our DFT code (289 atoms): 12 s on one H100.", "r²SCAN single point of the host alone in the perfect supercell, with a search for lower electronic states, in our DFT code (288 atoms): 309 s on 8 vCPUs (AMD EPYC).", "RPBE single point of the defect in the perfect supercell, with a search for lower electronic states, in our DFT code (289 atoms): 11 s on one H100.", "RPBE single point of the host alone in the perfect supercell, with a search for lower electronic states, in our DFT code (288 atoms): 231 s on 8 vCPUs (AMD EPYC)."]}